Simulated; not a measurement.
{"formula": "RaBe2As2", "space_group": "I4/mmm", "property": "effective masses", "method": {"name": "r²SCAN without spin–orbit coupling or phonons, as the bare bands' conductivity masses, averaged over each edge's carriers at 300 K", "program": "The DFT code and BoltzTraP2 26.3.1", "known_error": "In our tests against HSE06 with spin–orbit coupling, r²SCAN's mean masses were 8% off for the electrons of 12 semiconductors and 13% off for the holes of nine, which were mostly too light."}, "notes": ["A carrier's mass is the harmonic mean over directions.", "The distance to the next band is the least at one k-point, among the states within 0.1 eV of the edge.", "Spin–orbit coupling on its heavy atoms can change the masses markedly.", "Spin–orbit coupling splits a degenerate valence top, and can make the holes' density-of-states mass lighter.", "Coordinates of k are in the reciprocal axes of the conventional cell.", "The remaining notes are on the crystal's structure and ground state.", "Rough estimates, from structures that learned potentials relaxed, put some other structures of this formula higher, and DFT didn't calculate them.", "Nearly all the compounds of Ra from which the hull is built are copies of like elements' compounds, so a missing competing phase is likelier than usual.", "With spin–orbit coupling a gap in r²SCAN is usually too narrow, so it needn't be nearer the real one than the gap without."], "values": {"electron_mass_mₑ": 0.5, "electron_masses_by_direction_mₑ": {"in the ab plane": 0.36, "along c": 2.1}, "electron_density_of_states_mass_mₑ": 0.65, "effective_density_of_conduction_states_at_300_K_per_cm3": 1.3e+19, "conduction_bottom_at": "zone-boundary point k = (0, 0, 1)", "distance_to_the_next_conduction_band_eV": 0.13, "hole_mass_mₑ": 0.36, "hole_masses_by_direction_mₑ": {"in the ab plane": 0.27, "along c": 0.99}, "hole_density_of_states_mass_mₑ": 0.89, "effective_density_of_valence_states_at_300_K_per_cm3": 2.1e+19, "valence_top_at": "Γ", "distance_to_the_next_valence_band_eV": 0.0}, "structure": {"cell": {"a": 3.916, "c": 13.485}, "sites": [["Ra", "2a", 0, 0, 0], ["Be", "4d", 0, 0.5, 0.25], ["As", "4e", 0, 0, 0.346]], "relaxed_in": "r²SCAN", "starting_structure": "a guess, made by putting other elements into another crystal's structure, with its cell estimated from like compounds, by learned potentials and a fit to DFT's volumes"}, "ground_state": {"method": "r²SCAN", "program": "dft", "energy_above_hull_meV_per_atom": 0, "magnetic_order": "none"}, "notes_on_the_results": {"notes": ["Two bands meet at the valence top, to within 5 meV.", "The remaining notes are on the crystal's structure and ground state.", "At its size, the gap in r²SCAN is typically 20 to 40% too narrow, by our tests, and can be under half the real one."]}, "run_times": {"this_property": ["r²SCAN single point with band energies, 7 runs (5 atoms, 243 k-points): from 4 s (bands at 1 k-point) to 31 s (bands at 247 k-points) on 4 vCPUs (Intel Xeon), summing to 2.0 min.", "BoltzTraP2, band interpolation and Boltzmann transport (5 atoms, 5 bands, 671 irreducible k-points): 24 s on 4 vCPUs (AMD EPYC).", "Together these used 9.5 vCPU-minutes."]}}